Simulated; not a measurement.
{"formula": "Mg2MnRh3", "space_group": "Cmmm", "property": "orbital make-up of the electronic states", "method": {"name": "r²SCAN, with Löwdin's projections of the states", "program": "our DFT code", "known_error": "In our tests on 61 crystals, our DFT code and VASP agreed within 0.05 eV on a centre and 1 point on a share nine times in ten, but another choice of orbitals often changes a share by 10 to 60% of itself, and typically moves a centre by 0.1 eV, or by 0.3 for an early metal's d and 0.7 for a metal's p."}, "notes": ["Our DFT code projects the states on free atoms' orbitals, made orthogonal by Löwdin's method, and our own script averages over energy, so counts and shares are approximate.", "A shell's centre is the mean energy of the middle 80% of its filled states, over all its element's atoms, and its marks are the means around their 10% and 90% points. Its count includes its share of the bonds, so a formally empty shell has one too.", "Energies are from the Fermi level, and states are counted down to −12 eV. A shell may have gaps between its marks, so its centre is a mean and needn't be a level. Weight in a distant band can pull a mark far out, and the centre too.", "Densities of states are of both spins, and are converged to about 5%, except beside narrow peaks and in dips. Those at the Fermi level are averaged over about 0.1 eV, so beside a steep edge they take in its tail.", "The rest of the states lies in shells that aren't named, such as most elements' outer s, or in no orbital, as between the atoms. Most metals' empty p shells aren't projected on, so their neighbours' counts and shares take in part of that weight.", "The remaining notes are on the crystal's structure and ground state.", "r²SCAN can give a metal moments that are too large, or that the real one lacks, and can choose the wrong order."], "structure": {"cell": {"a": 4.34, "b": 13.004, "c": 6.117}, "sites": [["Mg", "2a", 0, 0, 0], ["Mg", "2d", 0, 0, 0.5], ["Mg", "4i", 0, 0.3338, 0], ["Mn", "4j", 0, 0.3339, 0.5], ["Rh", "4l", 0, 0.5, 0.2572], ["Rh", "8n", 0, 0.1692, 0.2577]], "relaxed_in": "r²SCAN", "starting_structure": "a guess, made by putting other elements into another crystal's structure, and relaxing or resizing it with learned potentials"}, "values": {"filled_shells": {"Mn 3d": {"electrons_per_atom": 5.5, "centre_eV": -2.63, "lower_mark_eV": -4.3, "upper_mark_eV": -0.7}, "Rh 4d": {"electrons_per_atom": 8.7, "centre_eV": -2.11, "lower_mark_eV": -3.9, "upper_mark_eV": -0.7}}, "states_at_the_fermi_level_per_eV_per_atom": 0.47, "mean_states_per_eV_per_atom_in_ranges_from_the_fermi_level": {"−1.5 to 0 eV": 1.34, "−0.3 to 0 eV": 0.67, "0 to 0.3 eV": 0.46, "0 to 1.5 eV": 0.31}, "shares_at_the_fermi_level_percent": {"Rh 4d": 60, "Mn 3d": 15, "the rest": 25}, "states_at_the_fermi_level_per_eV_per_atom_of_its_element": {"Mn 3d": 0.41, "Rh 4d": 0.57}}, "ground_state": {"method": "r²SCAN", "program": "our DFT code", "energy_above_hull_meV_per_atom": 0, "magnetic_order": "antiferromagnetic"}, "notes_on_the_results": {"notes": ["Within 1.5 eV of the Fermi level the density of states, per eV and atom and averaged over about 0.1 eV, is highest (2.07) at −1.45 eV. It stays above half of that from −2.08 to −0.53 eV, which reaches beyond those 1.5 eV. Within 1.5 eV of the Fermi level it is lowest (0.20) at +1.30 eV."]}, "run_times": {"this_property": ["Our DFT code, r²SCAN single point with density of states (24 atoms, 9×9×9 k-mesh, 16×16×16 k-mesh for the density of states, spin-polarised): 5.6 min on 16 vCPUs (AMD EPYC)."]}}